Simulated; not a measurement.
{"property": "nucleation of a metal on a surface: a small cluster, flat against heaped", "metal": "Bi", "atoms": 2, "substrate": "Ta(110)", "series": ["Bi clusters on Ta(110), by the number of atoms", "Clusters of 2 atoms on Ta(110), by the metal", "Clusters of 2 Bi atoms, by the substrate"], "slab": "The slab was cut from the bulk crystal, and its lowest 48 atoms are held. Its cell has 96 atoms.", "method": "Plane-wave PAW DFT, with a dipole correction, a 3×3 k-mesh and 0.15 eV of Gaussian smearing, from which the energies are extrapolated to none. r²SCAN+rVV10 (cutoff 450 eV) chose the structures. RPBE (420 eV) and PBEsol (420 eV) relaxed those again wherever they give a value, with no wider search. Each of these has its own lattice constant. In the DFT code each final energy had a search for lower electronic states with collinear spins, which doesn't try every magnetic order. There is no spin–orbit, zero-point or thermal term, and no vibrations were calculated. The free atom is in each method's lowest state, which needn't be the real atom's.", "search": "The learned potentials PET-MAD-S v1.6.0 and PET-OMat-S v1.0.0 (with D3) relaxed 200 random, grown and altered starts, and any that split or came within 4.3 Å of its periodic image was dropped. r²SCAN+rVV10 at 450 eV on a 2×2 k-mesh shifted off Γ began to relax 6 of their low structures, and went on with 4, of which 1 had the full settings. A potential also chose some of the relaxations' steps, but every structure here ends on DFT's own forces (at most 0.06 eV/Å, or 0.08 in the other relaxed methods).", "definitions": "A cluster is heaped if an atom sits on top of others, or stands over 1.2 Å above one and clearly further from the slab, so an upright one counts. Any other is called flat, and can be tilted, puckered or even three-dimensional. Either may be a saddle. One under which a bond of the slab has parted counts apart, as reacted. Reactions, alloying and defects weren't searched for. But for their difference, the energies are of the lower of flat and heaped, and a positive binding is a gain.", "known_errors": "This method missed our own marks against measurements. In r²SCAN+rVV10, dimers' binding on metals had a median error of 47% (0.09 eV; always guessing the measured median gives 34%), too strong in 6 of 14, with the right sign in 10 of 11 changes over 0.1 eV. Lone atoms' binding, nearly all on metals, had a median error of 26% (0.53 eV; always guessing the measured median gives 15%), too strong in 21 of 26, with the right sign in 48 of 62 changes over 0.1 eV. Whether the flat cluster of six is the lower gave the observed wetting in 50 of 59 pairs, and wrongly said 'wets' in 9 and 'does not wet' in 0, while guessing that metals alone are wetted gets 50. No nitride, silica or passivated face was among these. A search of twice the effort from another seed, on 25 random pairs of this sort, ended over 0.1 eV lower for 8 of 129 structures and as much higher for 1 (by at most 1.2 eV, or 11% of that one's binding against free atoms). It found 6 forms that the first hadn't, and missed 3. With a denser mesh (and a metal one layer thicker) or a wider sheet, the binding per atom of 12 clusters of four against free atoms moved by at most 0.09 eV (2%). Heaped less flat moved by at most 0.11 eV (10% of its mean size), but for one case whose new search missed the lowest heap, by 2.0 eV.", "energies_eV": {"binding per atom, against lone adatoms": {"r²SCAN+rVV10": 0.03, "RPBE": 0.02, "PBEsol": 0.06}, "binding of the last atom, against a lone adatom": {"r²SCAN+rVV10": 0.06, "RPBE": 0.03, "PBEsol": 0.11}, "binding per atom, against free atoms": {"r²SCAN+rVV10": 4.27, "RPBE": 3.63, "PBEsol": 4.47}}, "agreement_on_the_sign": {"binding per atom, against lone adatoms": "too close to tell, as a value is within 0.04 eV of zero"}, "forms_not_found": {"heaped": "Of the heaped structures that r²SCAN+rVV10 followed, 2 became flat."}, "structures_in_r²SCAN+rVV10": {"surface_cell_ang": [[11.41, -8.07], [7.61, 10.76]], "flat": {"shape": "a line", "raised_atoms": 0, "distances_between_neighbours_ang": [3.2], "each_atom's_nearest_in_the_slab_ang": ["Ta 2.86, Ta 2.95, Ta 3.21", "Ta 2.86, Ta 2.95, Ta 3.21"], "heights_over_the_clean_slab's_highest_atom_but_H_ang": [2.35, 2.35], "largest_move_of_a_slab_atom_but_H_ang": 0.13, "bader_charge_e": -0.83, "atoms'_Hirshfeld_moments_muB": [0.0, 0.0], "moment_of_the_cell_muB": 0.0, "work_function_eV": 4.86, "binding_within_the_cluster_lifted_off_and_frozen_eV": 1.55, "binding_of_that_frozen_cluster_to_the_slab_eV": 6.99, "distance_to_its_periodic_image_ang": 11.5, "atoms_from_its_middle_ang": ["Bi 1.60 0.04 0.00", "Bi -1.60 -0.04 0.00"], "nearest_slab_atoms_ang": ["Ta 2.45 1.45 -2.34", "Ta -2.45 -1.46 -2.34", "Ta 0.42 -1.41 -2.28", "Ta -0.42 1.41 -2.28", "Ta -3.32 1.35 -2.32", "Ta 3.32 -1.35 -2.32"]}}, "lone_adatom": {"binding_against_the_free_atom_eV": {"r²SCAN+rVV10": 4.24, "RPBE": 3.61, "PBEsol": 4.42}, "in_r²SCAN+rVV10": {"each_atom's_nearest_in_the_slab_ang": ["Ta 2.86, Ta 2.86, Ta 3.20, Ta 3.24"], "heights_over_the_clean_slab's_highest_atom_but_H_ang": [2.27], "largest_move_of_a_slab_atom_but_H_ang": 0.12, "bader_charge_e": -0.52, "atoms'_Hirshfeld_moments_muB": [0.0], "moment_of_the_cell_muB": 0.0, "work_function_eV": 4.94}}, "free_atom's_unpaired_electrons": {"r²SCAN+rVV10": 3.0, "RPBE": 3.0, "PBEsol": 3.0}, "clean_slab_in_r²SCAN+rVV10": {"work_function_eV": 4.99}, "run_times": ["search for a cluster's structures on the learned potential PET-MAD-S v1.6.0, 2 runs (97 to 98 atoms): 93 to 287 s each on 8 vCPUs (Intel Xeon).", "search for a cluster's structures on the learned potential PET-OMat-S v1.0.0, 2 runs (97 to 98 atoms): 69 to 185 s each on 8 vCPUs (Intel Xeon).", "r²SCAN+rVV10 points of a first look at a cluster (first steps chosen on PET-MAD-S v1.6.0, corrected to them), in the DFT code, 3 runs (97 to 98 atoms): 315 to 797 s each on 8 vCPUs (AMD EPYC, AMD EPYC 9755).", "relaxation of a cluster on the slab, with no result as it ran out of memory: 1,125 s on 8 vCPUs (Intel Xeon).", "r²SCAN+rVV10 points of a first look at a cluster (first steps chosen on PET-OMat-S v1.0.0, corrected to them), in the DFT code (98 atoms): 489 s on 16 vCPUs (AMD EPYC 9755).", "r²SCAN+rVV10 points of a first look at a cluster (first steps chosen on PET-OMat-S v1.0.0, corrected to them), in the DFT code, 4 runs (97 to 98 atoms): 312 to 1,351 s each on 8 vCPUs (AMD EPYC, AMD EPYC 9755, Intel Xeon).", "r²SCAN+rVV10 points that relax a cluster (first steps chosen on PET-MAD-S v1.6.0, corrected to them), in the DFT code (98 atoms): 361 s on 8 vCPUs (AMD EPYC 9755).", "r²SCAN+rVV10 points that relax a cluster (first steps chosen on PET-OMat-S v1.0.0, corrected to them), in the DFT code, 2 runs (98 atoms): 5,564 to 5,606 s each on 8 vCPUs (AMD EPYC 9755).", "r²SCAN+rVV10 points that relax a cluster, with the search for lower states (first steps chosen on PET-MAD-S v1.6.0, corrected to them), in the DFT code, 2 runs (97 to 98 atoms): 2,159 to 3,816 s each on 32 vCPUs (AMD EPYC, AMD EPYC 9755).", "RPBE points that relax a cluster, with the search for lower states (first steps chosen on PET-MAD-S v1.6.0, corrected to them), in the DFT code, 2 runs (97 to 98 atoms): 514 to 897 s each on 32 vCPUs (AMD EPYC, Intel Xeon).", "PBEsol points that relax a cluster, with the search for lower states (first steps chosen on PET-MAD-S v1.6.0, corrected to them), in the DFT code, 2 runs (97 to 98 atoms): 519 to 599 s each on 32 vCPUs (AMD EPYC, Intel Xeon).", "r²SCAN+rVV10 single points of a cluster lifted off its slab, with the search for lower states, in the DFT code (2 atoms): 58 s on 8 vCPUs (AMD EPYC 9755).", "r²SCAN+rVV10 relaxation of a bulk metal in the DFT code (1 atoms): 12 s on 8 vCPUs (AMD EPYC).", "r²SCAN+rVV10 relaxation of a clean slab (96 atoms): 1,043 s on 32 vCPUs (AMD EPYC).", "test of whether clusters break a slab's bonds, on the learned potential PET-MAD-S v1.6.0 (100 atoms): 158 s on 4 vCPUs (AMD EPYC).", "test of whether clusters break a slab's bonds, on the learned potential PET-OMat-S v1.0.0 (100 atoms): 89 s on 4 vCPUs (AMD EPYC).", "RPBE relaxation of a bulk metal in the DFT code (1 atoms): 9 s on 8 vCPUs (AMD EPYC).", "RPBE relaxation of a clean slab, 2 runs (96 atoms): 118 to 890 s each on 16 vCPUs (AMD EPYC).", "PBEsol relaxation of a bulk metal in the DFT code (1 atoms): 8 s on 8 vCPUs (AMD EPYC).", "PBEsol relaxation of a clean slab, 2 runs (96 atoms): 61 to 796 s each on 16 vCPUs (AMD EPYC).", "r²SCAN+rVV10 single point of a clean slab, with the search for lower states, in the DFT code (96 atoms): 1,718 s on 16 vCPUs (AMD EPYC).", "r²SCAN+rVV10 states of a free atom in the DFT code (1 atoms): 44 s on 8 vCPUs (AMD EPYC).", "RPBE single point of a clean slab, with the search for lower states, in the DFT code (96 atoms): 978 s on 16 vCPUs (AMD EPYC).", "RPBE states of a free atom in the DFT code (1 atoms): 14 s on 8 vCPUs (AMD EPYC).", "PBEsol single point of a clean slab, with the search for lower states, in the DFT code (96 atoms): 1,102 s on 16 vCPUs (AMD EPYC).", "PBEsol states of a free atom in the DFT code (1 atoms): 13 s on 8 vCPUs (AMD EPYC)."]}